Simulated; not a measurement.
{"material": "Fm-3m ZrC(100) on F-43m GaSb(110)", "family": "metals on semiconductors and insulators", "design": {"substrate": "GaSb", "film": "ZrC", "fit": 1}, "method": "One abrupt interface between two stoichiometric slabs in vacuum, at 0 K, with the film strained to the substrate. Indices are on the axes of each space group's standard setting. Each crystal was relaxed beforehand in r²SCAN+rVV10 in VASP. The learned potential PET-MAD ranked its faces and endings, and with D3 chose the arrangement, and but for magnetic metals and some other magnets set the film's thinning and inner displacements and each slab's far face, which DFT holds as they are. r²SCAN+rVV10 in our DFT code (PAW, 480 eV, dipole correction) relaxed up to 6 Å on each side of the interface, and the same atoms of each slab alone, for up to three pairs of endings. The values are those of the pair with the highest work of separation less the cost of its two cuts, which is the potential's less what the bare slabs gain in DFT. Band edges are those of the unstrained bulk crystals in HSE06, plus any spin–orbit shift from r²SCAN in VASP, lined up by the atoms' potentials in each slab's middle, and followed to the interface along any field there.", "check_against_measurements": {"summary": "The barriers were compared with published measurements on 249 pairs, whatever face was measured and with a pair's two barriers related by its measured gap, and were 0.45 eV off for electrons and 0.53 for holes (root mean square), with the largest misses on wide gaps. Their differences between two substrates under one metal beat predicting none, though for electrons only narrowly without the gaps of over 5 eV, but those between two metals on one substrate didn't: they were 0.44 eV off against 0.38, though 70% of those measured at 0.2 eV or more had the right sign. The works were compared with those of 62 pairs, mostly from liquid drops on ceramics or glass and then raised by 28% (the median by which the solid metals' calculated surface energies exceed their liquids' measured surface tensions), and were 0.76 J/m² too high on average, most of all on nitrides, SiC and diamond, and their differences were worse than predicting none (1.04 against 0.54 J/m²). The dipole is unchecked. Where two metals' barriers were calculated to differ by 0.65 eV or more, the measured difference was typically a third of that, so a ranking of metals is the calculation's, and may not hold in real contacts. The 25 electron barriers that were calculated at 0.6 eV or less, with 1.5 eV or more for holes, were 0.5 eV too low on average. About a fifth of the library was added after this comparison: most of its magnets, ordered alloys and semimetals, every crystal of over 24 atoms, and those with Pr, Nd or a noble gas. Eleven electron barriers with those metals, seven of them Cr's, were then 0.77 eV off, or 0.43 without Cr on BN, which was 2.2 eV too low. Three more were stopped unfinished.", "properties": {"electron barrier": {"bar": "missed, with an error in a change of substrate of 0.63 eV, against a bar of 0.40 and 1.31 for predicting no change", "least_change_taken_as_resolved": "0.65 eV"}, "hole barrier": {"bar": "missed, with an error in a change of substrate of 0.80 eV, against a bar of 0.40 and 1.71 for predicting no change", "least_change_taken_as_resolved": "0.8 eV"}}, "failed": {"a barrier's change between two metals on one substrate": "an error of 0.44 eV, against a bar of 0.40 and 0.38 for predicting no change", "work of separation": "an error in a change of 1.04 J/m², against a bar of 0.45 and 0.54 for predicting no change"}}, "warnings": ["Nothing tests how far the two crystals would react in time, or whether this interface could be grown. Other faces, endings or oxygen contents can give very different values."], "caution": "Some of these results are doubtful; see the notes after them.", "substrate": {"formula": "GaSb", "space_group": "F-43m", "lattice_lengths_A": [6.11, 6.11, 6.11], "face": "(110)", "cells_in_the_ending": 1, "outer_planes_before_relaxing": "GaSb, GaSb at 2.2 Å", "on_the_relaxed_bare_face": "each element's outermost atom lies at a depth of 0.0 Å for Sb and 0.8 Å for Ga", "hse06_gap_eV": 0.61, "r2scan_rvv10_gap_without_spin_orbit_coupling_eV": 0.49, "spin_orbit_coupling_included": true, "bare_ionisation_energy_eV": 4.56, "bare_electron_affinity_eV": 3.94}, "film": {"formula": "ZrC", "space_group": "Fm-3m", "lattice_lengths_A": [4.705, 4.705, 4.705], "face": "(100)", "cells_in_the_ending": 1, "outer_planes_before_relaxing": "ZrC, ZrC at 2.4 Å", "on_the_relaxed_bare_face": "each element's outermost atom lies at a depth of 0.0 Å for C and 0.1 Å for Zr", "note": "The lattice lengths are the unstrained crystal's, and the bare levels the strained film's.", "bare_work_function_eV": 4.1}, "fit": "12 cells of ZrC(100) on 5 of GaSb(110), with [02-1] along [1-11], in 132.0 Å² and 230 atoms; the film is strained by +2.6% and −3.2% in the plane and +0.3% along its normal", "values": {"electron_barrier_eV": 0.49, "hole_barrier_eV": 0.13, "work_of_separation_J_per_m2": 0.95, "shortest_distance_across_A": 2.02, "interface_dipole_eV": -0.33}, "standard_errors": {}, "definitions": {"electron_barrier_eV": "The substrate's conduction edge less the Fermi level.", "hole_barrier_eV": "The Fermi level less the substrate's valence edge.", "work_of_separation_J_per_m2": "The energy to part the interface into two relaxed slabs, with the film still strained.", "shortest_distance_across_A": "The shortest distance between an atom of the substrate and one of the film.", "interface_dipole_eV": "How far joining raises the film's levels against the substrate's, from where a common vacuum level puts them."}, "search": ["the learned potential PET-MAD, with D3's dispersion, relaxed 32 placings, and has a work of separation of 1.16 J/m² for this one", "GaSb ends, before relaxing and in one cell of its face, in GaSb, GaSb at 2.2 Å", "ZrC ends, before relaxing and in one cell of its face, in ZrC, ZrC at 2.4 Å"], "other_endings": [], "bonding": "shortest distance across 2.02 Å (C–Ga, the film's atom first); contacts within 1.17 times their covalent radii and 0.7 Å of both atoms' shortest: C–Ga 3.8 per nm² at 2.02–2.07 Å, C–Sb 2.3 per nm² at 2.22–2.29 Å, Zr–Sb 2.3 per nm² at 2.94–3.25 Å", "structure": {"cell_A": [[-8.64, 6.11, 0.0], [-4.32, -12.219, 0.0], [0.0, 0.0, 48.0]], "symbols": "Ga Sb Ga Sb Ga Sb Ga Sb Ga Sb Ga Sb Ga Sb Ga Sb Ga Sb Ga Sb Ga Sb Ga Sb Ga Sb Ga Sb Ga Sb Ga Sb Ga Sb Ga Sb Ga Sb Ga Sb Ga Sb Ga Sb Ga Sb Ga Sb Ga Sb Ga Sb Ga Sb Ga Sb Ga Sb Ga Sb Ga Sb Ga Sb Ga Sb Ga Sb Ga Sb Ga Sb Ga Sb Ga Sb Ga Sb Ga Sb Ga Sb Ga Sb Ga Sb Ga Sb Ga Sb Ga Sb Ga Sb Ga Sb Ga Sb Ga Sb Ga Sb Ga Sb Ga Sb Ga Sb Ga Sb Zr C Zr C Zr C Zr C Zr C Zr C Zr C Zr C Zr C Zr C Zr C Zr C Zr C Zr C Zr C Zr C Zr C Zr C Zr C Zr C Zr C Zr C Zr C Zr C Zr C Zr C Zr C Zr C Zr C Zr C Zr C Zr C Zr C Zr C Zr C Zr C Zr C Zr C Zr C Zr C Zr C Zr C Zr C Zr C Zr C Zr C Zr C Zr C Zr C Zr C Zr C Zr C Zr C Zr C Zr C Zr C Zr C Zr C Zr C Zr C", "substrate_atoms": 110, "positions_from_the_learned_potential_A": [[-4.33, -5.65, 8.06], [-6.49, -4.37, 7.28], [-6.48, -3.08, 9.62], [-4.32, -1.54, 9.74], [-8.64, -6.1, 11.89], [-6.48, -4.56, 11.85], [-6.48, -3.05, 14.03], [-8.64, -1.53, 14.03], [-8.64, -6.11, 16.19], [-6.48, -4.58, 16.19], [-6.48, -3.05, 18.35], [-8.64, -1.53, 18.35], [-8.64, -6.11, 20.51], [-6.48, -4.58, 20.51], [-6.48, -3.05, 22.67], [-8.64, -1.53, 22.67], [-8.61, -6.1, 24.87], [-6.47, -4.56, 24.89], [-6.39, -3.05, 27.1], [-8.59, -1.53, 26.99], [-8.9, -7.93, 29.39], [-7.05, -4.92, 29.08], [-4.33, 0.46, 8.06], [-6.49, 1.74, 7.28], [-6.48, 3.03, 9.62], [-8.64, -7.65, 9.74], [-8.64, 0.01, 11.89], [-6.48, 1.55, 11.85], [-6.48, 3.05, 14.03], [-8.64, 4.58, 14.03], [-8.64, 0.0, 16.19], [-6.48, 1.53, 16.19], [-6.48, 3.05, 18.35], [-8.64, 4.58, 18.35], [-8.64, 0.0, 20.51], [-6.48, 1.53, 20.51], [-6.48, 3.05, 22.67], [-8.64, 4.58, 22.67], [-8.71, 0.01, 24.83], [-6.49, 1.37, 24.64], [-6.58, 3.06, 26.54], [-8.52, 4.77, 26.96], [-9.19, -0.25, 29.22], [-7.32, 1.86, 28.77], [-8.65, 0.46, 8.06], [-2.17, -4.37, 7.28], [-2.16, -3.08, 9.62], [-8.64, 4.57, 9.74], [-4.32, -6.1, 11.89], [-2.16, -4.56, 11.85], [-2.16, -3.05, 14.03], [-4.32, -1.53, 14.03], [-4.32, -6.11, 16.19], [-2.16, -4.58, 16.19], [-2.16, -3.05, 18.35], [-4.32, -1.53, 18.35], [-4.32, -6.11, 20.51], [-2.16, -4.58, 20.51], [-2.16, -3.05, 22.67], [-4.32, -1.53, 22.67], [-4.36, -6.15, 24.91], [-2.2, -4.55, 24.8], [-2.19, -2.68, 26.67], [-4.37, -1.34, 27.28], [-4.36, -5.7, 29.25], [-2.21, -4.41, 28.57], [-4.33, -11.76, 8.06], [-6.49, -10.48, 7.28], [-6.48, -9.19, 9.62], [-4.32, -7.65, 9.74], [-4.32, 0.01, 11.89], [-6.48, -10.67, 11.85], [-6.48, -9.16, 14.03], [-8.64, -7.64, 14.03], [-4.32, 0.0, 16.19], [-2.16, 1.53, 16.19], [-6.48, -9.16, 18.35], [-8.64, -7.64, 18.35], [-4.32, 0.0, 20.51], [-2.16, 1.53, 20.51], [-6.48, -9.16, 22.67], [-8.64, -7.64, 22.67], [-4.32, -0.12, 24.92], [-2.17, 1.48, 24.83], [-6.34, -9.43, 27.13], [-8.56, -7.96, 26.83], [-4.88, 1.48, 29.44], [-2.15, 0.64, 29.07], [-8.65, -5.65, 8.06], [-10.81, -4.37, 7.28], [-10.8, -3.08, 9.62], [-8.64, -1.54, 9.74], [-4.32, -12.2, 11.89], [-10.8, -4.56, 11.85], [-10.8, -3.05, 14.03], [-4.32, -7.64, 14.03], [0.0, 0.0, 16.19], [-10.8, -4.58, 16.19], [-10.8, -3.05, 18.35], [-4.32, -7.64, 18.35], [0.0, 0.0, 20.51], [-10.8, -4.58, 20.51], [-10.8, -3.05, 22.67], [-4.32, -7.64, 22.67], [-12.93, -6.02, 24.77], [-10.77, -4.55, 24.86], [-10.82, -2.86, 26.9], [-4.4, -7.58, 27.2], [-11.45, -6.93, 29.33], [-10.89, -4.23, 29.19], [-0.88, -1.67, 40.65], [-3.04, -2.69, 40.72], [-3.04, -2.69, 38.35], [-0.88, -1.67, 38.39], [-0.88, -1.67, 36.03], [-3.04, -2.69, 36.03], [-3.04, -2.69, 33.72], [-0.89, -1.66, 33.65], [-0.92, -1.71, 31.43], [-3.07, -2.67, 31.41], [-4.12, -0.66, 40.65], [-6.28, -1.67, 40.72], [-6.28, -1.67, 38.35], [-4.12, -0.66, 38.39], [-4.12, -0.65, 36.03], [-6.28, -1.67, 36.03], [-6.28, -1.67, 33.72], [-4.11, -0.65, 33.67], [-4.12, -0.69, 31.42], [-6.26, -1.67, 31.37], [-7.36, 0.36, 40.65], [-9.52, -0.66, 40.72], [-9.52, -0.65, 38.35], [-7.36, 0.36, 38.39], [-7.36, 0.36, 36.03], [-9.52, -0.65, 36.03], [-9.51, -0.65, 33.71], [-7.36, 0.36, 33.67], [-7.29, 0.36, 31.42], [-9.48, -0.66, 31.19], [-1.96, -4.73, 40.65], [-4.12, -5.75, 40.72], [-4.12, -5.74, 38.35], [-1.96, -4.73, 38.39], [-1.96, -4.73, 36.03], [-4.12, -5.75, 36.03], [-4.12, -5.75, 33.7], [-1.97, -4.75, 33.68], [-1.94, -4.69, 31.44], [-4.12, -5.78, 31.29], [-5.2, -3.71, 40.65], [-7.36, -4.73, 40.72], [-7.36, -4.73, 38.35], [-5.2, -3.71, 38.39], [-5.2, -3.71, 36.03], [-7.36, -4.73, 36.03], [-7.34, -4.73, 33.7], [-5.21, -3.73, 33.65], [-5.18, -3.66, 31.42], [-7.35, -4.7, 31.27], [-8.44, -2.69, 40.65], [-10.6, -3.71, 40.72], [-10.6, -3.71, 38.35], [-8.44, -2.69, 38.39], [-8.44, -2.69, 36.03], [-10.6, -3.71, 36.03], [-10.6, -3.71, 33.68], [-8.44, -2.69, 33.6], [-8.38, -2.66, 31.38], [-10.58, -3.7, 31.3], [-3.04, -7.78, 40.65], [-5.2, -8.8, 40.72], [-5.2, -8.8, 38.35], [-3.04, -7.78, 38.39], [-3.04, -7.78, 36.03], [-5.2, -8.8, 36.03], [-5.2, -8.8, 33.72], [-3.02, -7.78, 33.61], [-3.09, -7.8, 31.39], [-5.2, -8.78, 31.38], [-6.28, -6.77, 40.65], [-8.44, -7.78, 40.72], [-8.44, -7.78, 38.35], [-6.28, -6.77, 38.39], [-6.28, -6.76, 36.03], [-8.44, -7.78, 36.03], [-8.46, -7.78, 33.71], [-6.28, -6.75, 33.65], [-6.24, -6.8, 31.41], [-8.4, -7.74, 31.32], [-9.52, -5.75, 40.65], [-11.68, -6.77, 40.72], [-11.68, -6.76, 38.35], [-9.52, -5.75, 38.39], [-9.52, -5.75, 36.03], [-11.68, -6.76, 36.03], [-11.7, -6.76, 33.69], [-9.52, -5.74, 33.62], [-9.5, -5.76, 31.4], [-11.76, -6.78, 31.33], [-4.12, -10.84, 40.65], [-1.96, 0.36, 40.72], [-1.96, 0.36, 38.35], [-4.12, -10.84, 38.39], [-4.12, -10.84, 36.03], [-1.96, 0.36, 36.03], [-1.97, 0.37, 33.72], [-4.12, -10.84, 33.65], [-4.2, -10.82, 31.39], [-1.96, 0.4, 31.29], [-7.36, -9.82, 40.65], [-5.2, 1.38, 40.72], [-5.2, 1.38, 38.35], [-7.36, -9.82, 38.39], [-7.36, -9.82, 36.03], [-5.2, 1.38, 36.03], [-5.19, 1.39, 33.71], [-7.36, -9.81, 33.67], [-7.35, -9.78, 31.44], [-5.16, 1.37, 31.44], [-6.28, 3.42, 40.65], [-8.44, 2.4, 40.72], [-8.44, 2.4, 38.35], [-6.28, 3.42, 38.39], [-6.28, 3.42, 36.03], [-8.44, 2.4, 36.03], [-8.44, 2.39, 33.73], [-6.29, 3.42, 33.67], [-6.38, 3.38, 31.41], [-8.49, 2.41, 31.43]], "relaxed_positions_A": [[-4.33, -5.65, 8.06], [-6.49, -4.37, 7.28], [-6.48, -3.08, 9.62], [-4.32, -1.54, 9.74], [-8.64, -6.1, 11.89], [-6.48, -4.56, 11.85], [-6.48, -3.05, 14.03], [-8.64, -1.53, 14.03], [-8.64, -6.11, 16.19], [-6.48, -4.58, 16.19], [-6.48, -3.05, 18.35], [-8.64, -1.53, 18.35], [-8.64, -6.11, 20.51], [-6.48, -4.58, 20.51], [-6.48, -3.05, 22.67], [-8.64, -1.53, 22.67], [-8.59, -6.12, 24.89], [-6.47, -4.57, 24.89], [-6.38, -3.07, 27.1], [-8.53, -1.5, 27.02], [-8.91, -7.95, 29.41], [-7.08, -4.95, 29.06], [-4.33, 0.46, 8.06], [-6.49, 1.74, 7.28], [-6.48, 3.03, 9.62], [-8.64, -7.65, 9.74], [-8.64, 0.01, 11.89], [-6.48, 1.55, 11.85], [-6.48, 3.05, 14.03], [-8.64, 4.58, 14.03], [-8.64, 0.0, 16.19], [-6.48, 1.53, 16.19], [-6.48, 3.05, 18.35], [-8.64, 4.58, 18.35], [-8.64, 0.0, 20.51], [-6.48, 1.53, 20.51], [-6.48, 3.05, 22.67], [-8.64, 4.58, 22.67], [-8.7, 0.01, 24.83], [-6.47, 1.36, 24.63], [-6.56, 3.06, 26.52], [-8.48, 4.78, 26.97], [-9.23, -0.23, 29.23], [-7.27, 1.79, 28.74], [-8.65, 0.46, 8.06], [-2.17, -4.37, 7.28], [-2.16, -3.08, 9.62], [-8.64, 4.57, 9.74], [-4.32, -6.1, 11.89], [-2.16, -4.56, 11.85], [-2.16, -3.05, 14.03], [-4.32, -1.53, 14.03], [-4.32, -6.11, 16.19], [-2.16, -4.58, 16.19], [-2.16, -3.05, 18.35], [-4.32, -1.53, 18.35], [-4.32, -6.11, 20.51], [-2.16, -4.58, 20.51], [-2.16, -3.05, 22.67], [-4.32, -1.53, 22.67], [-4.35, -6.14, 24.91], [-2.18, -4.55, 24.79], [-2.15, -2.69, 26.68], [-4.36, -1.35, 27.24], [-4.41, -5.72, 29.26], [-2.26, -4.48, 28.53], [-4.33, -11.76, 8.06], [-6.49, -10.48, 7.28], [-6.48, -9.19, 9.62], [-4.32, -7.65, 9.74], [-4.32, 0.01, 11.89], [-6.48, -10.67, 11.85], [-6.48, -9.16, 14.03], [-8.64, -7.64, 14.03], [-4.32, 0.0, 16.19], [-2.16, 1.53, 16.19], [-6.48, -9.16, 18.35], [-8.64, -7.64, 18.35], [-4.32, 0.0, 20.51], [-2.16, 1.53, 20.51], [-6.48, -9.16, 22.67], [-8.64, -7.64, 22.67], [-4.3, -0.13, 24.9], [-2.17, 1.48, 24.81], [-6.3, -9.49, 27.15], [-8.53, -8.0, 26.85], [-4.84, 1.51, 29.46], [-2.24, 0.55, 29.09], [-8.65, -5.65, 8.06], [-10.81, -4.37, 7.28], [-10.8, -3.08, 9.62], [-8.64, -1.54, 9.74], [-4.32, -12.2, 11.89], [-10.8, -4.56, 11.85], [-10.8, -3.05, 14.03], [-4.32, -7.64, 14.03], [0.0, 0.0, 16.19], [-10.8, -4.58, 16.19], [-10.8, -3.05, 18.35], [-4.32, -7.64, 18.35], [0.0, 0.0, 20.51], [-10.8, -4.58, 20.51], [-10.8, -3.05, 22.67], [-4.32, -7.64, 22.67], [-12.92, -6.01, 24.76], [-10.75, -4.56, 24.85], [-10.77, -2.8, 26.84], [-4.38, -7.59, 27.2], [-11.46, -6.83, 29.35], [-10.92, -4.14, 29.2], [-0.9, -1.66, 40.68], [-3.06, -2.68, 40.76], [-3.05, -2.68, 38.39], [-0.9, -1.66, 38.42], [-0.89, -1.66, 36.06], [-3.05, -2.68, 36.06], [-3.05, -2.68, 33.75], [-0.9, -1.65, 33.67], [-0.95, -1.7, 31.43], [-3.09, -2.66, 31.44], [-4.14, -0.64, 40.68], [-6.3, -1.66, 40.76], [-6.29, -1.66, 38.39], [-4.14, -0.64, 38.42], [-4.13, -0.64, 36.06], [-6.29, -1.66, 36.06], [-6.29, -1.66, 33.75], [-4.13, -0.64, 33.7], [-4.14, -0.67, 31.47], [-6.27, -1.65, 31.39], [-7.38, 0.37, 40.68], [-9.54, -0.64, 40.76], [-9.54, -0.64, 38.39], [-7.38, 0.37, 38.42], [-7.37, 0.37, 36.06], [-9.53, -0.64, 36.06], [-9.53, -0.64, 33.73], [-7.38, 0.37, 33.7], [-7.32, 0.37, 31.45], [-9.5, -0.65, 31.21], [-1.98, -4.72, 40.68], [-4.14, -5.74, 40.76], [-4.13, -5.73, 38.39], [-1.98, -4.72, 38.42], [-1.97, -4.72, 36.06], [-4.13, -5.74, 36.06], [-4.12, -5.73, 33.73], [-1.99, -4.73, 33.7], [-1.97, -4.68, 31.44], [-4.14, -5.77, 31.31], [-5.22, -3.7, 40.68], [-7.38, -4.72, 40.76], [-7.38, -4.72, 38.39], [-5.22, -3.7, 38.42], [-5.21, -3.7, 36.06], [-7.37, -4.72, 36.06], [-7.35, -4.72, 33.72], [-5.22, -3.71, 33.67], [-5.19, -3.65, 31.44], [-7.35, -4.69, 31.3], [-8.46, -2.68, 40.68], [-10.62, -3.7, 40.76], [-10.62, -3.7, 38.39], [-8.46, -2.68, 38.42], [-8.45, -2.68, 36.06], [-10.61, -3.7, 36.06], [-10.62, -3.71, 33.69], [-8.45, -2.68, 33.62], [-8.39, -2.66, 31.4], [-10.58, -3.69, 31.35], [-3.06, -7.77, 40.68], [-5.22, -8.79, 40.76], [-5.21, -8.79, 38.39], [-3.06, -7.77, 38.42], [-3.05, -7.77, 36.06], [-5.21, -8.79, 36.06], [-5.21, -8.79, 33.75], [-3.04, -7.77, 33.63], [-3.1, -7.79, 31.4], [-5.22, -8.78, 31.41], [-6.3, -6.75, 40.68], [-8.46, -7.77, 40.76], [-8.46, -7.77, 38.39], [-6.3, -6.75, 38.42], [-6.29, -6.75, 36.06], [-8.45, -7.77, 36.06], [-8.48, -7.77, 33.72], [-6.29, -6.74, 33.67], [-6.26, -6.78, 31.44], [-8.4, -7.73, 31.36], [-9.54, -5.74, 40.68], [-11.7, -6.75, 40.76], [-11.7, -6.75, 38.39], [-9.54, -5.74, 38.42], [-9.53, -5.74, 36.06], [-11.69, -6.75, 36.06], [-11.71, -6.75, 33.71], [-9.54, -5.73, 33.65], [-9.51, -5.74, 31.41], [-11.78, -6.79, 31.36], [-4.14, -10.83, 40.68], [-1.98, 0.37, 40.76], [-1.97, 0.38, 38.39], [-4.14, -10.83, 38.42], [-4.13, -10.83, 36.06], [-1.97, 0.37, 36.06], [-1.97, 0.38, 33.75], [-4.13, -10.82, 33.67], [-4.2, -10.82, 31.41], [-1.97, 0.41, 31.36], [-7.38, -9.81, 40.68], [-5.22, 1.39, 40.76], [-5.21, 1.39, 38.39], [-7.38, -9.81, 38.42], [-7.37, -9.81, 36.06], [-5.21, 1.39, 36.06], [-5.21, 1.4, 33.73], [-7.37, -9.8, 33.7], [-7.36, -9.77, 31.46], [-5.19, 1.37, 31.47], [-6.3, 3.43, 40.68], [-8.46, 2.41, 40.76], [-8.46, 2.41, 38.39], [-6.3, 3.43, 38.42], [-6.29, 3.43, 36.06], [-8.45, 2.41, 36.06], [-8.45, 2.4, 33.74], [-6.3, 3.43, 33.7], [-6.39, 3.4, 31.43], [-8.52, 2.42, 31.45]], "largest_force_eV_per_A": 0.025}, "notes_on_the_results": {"known_limit": "Against measurements of liquid metals on crystals with a gap, this method's works of separation did worse than predicting no change. They are those of ideal, clean faces, and can be many times the measured ones, above all on diamond, SiC and nitrides. Our DFT code often warns that a k-mesh, which is shifted off Γ, lacks the crystal's symmetry. For 107 bulk crystals with that warning, the HSE06 gaps were within 0.1 eV of VASP's. Its effect on the slabs is untested. ", "warnings": ["The joined cell has rearranged, moving an atom of Ga in GaSb by 1.9 Å, and another search could end elsewhere.", "The crystals have begun to react or mix, and the values include that. These atoms have lost at least half of their shortest bonds to their own crystal, and are bonded to the other: 1 Ga of GaSb (from Sb to C)."]}, "run_times": ["structure search with the learned potential PET-MAD and D3 (230 atoms): 332 s on 16 vCPUs (Intel Xeon).", "r²SCAN+rVV10 potentials and edges of a bulk crystal in our DFT code (2 atoms): 4 s on 16 vCPUs (AMD EPYC).", "HSE06 band edges of a bulk crystal in our DFT code (2 atoms): 8 s on 16 vCPUs (AMD EPYC).", "r²SCAN+rVV10 relaxation of a slab in our DFT code, 3 runs (110 to 230 atoms): 85 to 1,677 s each on 16 vCPUs (Intel Xeon).", "r²SCAN+rVV10 single point of a slab in our DFT code (230 atoms): 601 s on 60 vCPUs (Intel Xeon).", "r²SCAN+rVV10 single point of a slab in our DFT code, 2 runs (110 to 120 atoms): 113 to 569 s each on 16 vCPUs (Intel Xeon)."]}